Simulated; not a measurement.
{"formula": "FrCeSe2", "space_group": "R-3m", "property": "relaxed structure and formation energy", "method": {"name": "r²SCAN+rVV10", "program": "dft", "known_error": "On compounds with a large volume per atom in our tests, it missed measured formation enthalpies by 0.06 eV per atom and volumes by 1.7% on average."}, "notes": ["A learned potential took the relaxation's first steps, and DFT finished it. No distortion of lower symmetry was looked for, except any that an order of spins or orbitals brings, so the crystal may be unstable against one.", "The values with spin–orbit coupling rest on a further run, with no atom moved and the spins started along c. All the others leave it out.", "The hull is built from a list of measured and predicted phases of these elements, in the same method. Most of those were relaxed by a learned potential and then loosely by DFT, which in a few left the potential's cell as it was.", "The formation energy is relative to bcc Fr (a calculated form, as the solid has never been made), fcc Ce and trigonal Se.", "Our list of phases has no other structure of this formula, so none was compared.", "Nearly all the compounds of Fr from which the hull is built are copies of like elements' compounds, so a missing competing phase is likelier than usual.", "r²SCAN leaves the 4f electron of trivalent Ce at the Fermi level, which can make an insulator a metal. A partly filled 4f shell has several states in r²SCAN, and a calculation can end in one that is up to 0.1 eV per atom above the lowest.", "Francium has no stable isotope, so this crystal is radioactive.", "Its gap is called direct or indirect in the zone of the magnetic cell, which is twice as large as the crystal's primitive cell and folds its bands.", "r²SCAN+rVV10 can choose the wrong magnetic order, or give one to a crystal that really has none.", "The moment on Ce is the spin alone, without the orbital moment, which opposes the spin and is usually larger."], "caution": "Some of these results are doubtful; see the notes after them.", "structure": {"cell": {"a": 4.417, "c": 25.431}, "sites": [["Fr", "3a", 0, 0, 0], ["Ce", "3b", 0, 0, 0.5], ["Se", "6c", 0, 0, 0.229]], "relaxed_in": "r²SCAN+rVV10", "before_relaxation": {"source": "a guess, made by putting other elements into another crystal's structure, with its cell estimated from like compounds, by learned potentials and a fit to DFT's volumes", "space_group": "R-3m", "cell": {"a": 4.475, "c": 25.329}, "sites": [["Fr", "3a", 0, 0, 0], ["Ce", "3b", 0, 0, 0.5], ["Se", "6c", 0, 0, 0.2302]]}}, "values": {"formation_energy_eV_per_atom": -1.981, "energy_above_hull_meV_per_atom": 0, "band_gap_eV": 0.93, "gap_is_direct": true, "least_direct_gap_eV": 0.93, "density_g_per_cm3": 6.04, "volume_Å3_per_atom": 35.8, "magnetic_order": "antiferromagnetic", "kind_of_order_is_decided_in_this_method": false, "net_moment_μB_per_formula_unit": 0.0, "formation_energy_with_spin_orbit_eV_per_atom": -1.981, "band_gap_with_spin_orbit_eV": 0.89, "dimensions_of_bonding": 3, "is_polar": false, "nearest_neighbours_Å": {"Ce–Se": 3.0, "Fr–Se": 3.68}, "neighbours": {"Fr": "6 Se at 3.68 Å", "Ce": "6 Se at 3.00 Å [CeSe₆ octahedron, angles 85 to 95°]", "Se": "3 Ce at 3.00 Å and 3 Fr at 3.68 Å"}, "lowest_mixture_of_other_formulas": [{"formula": "FrCe3Se5", "space_group": "Pnma", "share_of_atoms": 0.75, "formation_energy_eV_per_atom": -2.081, "structure_is_by_analogy": true}, {"formula": "Fr2Se", "space_group": "Pnma", "share_of_atoms": 0.25, "formation_energy_eV_per_atom": -1.234, "structure_is_by_analogy": true}], "energy_above_that_mixture_meV_per_atom": -111}, "notes_on_the_results": {"notes": ["The lowest orders that were compared lie within 1 meV per magnetic atom of each other, so in this method the crystal would order only below about 10 K, if at all, unless other pairs of spins couple more strongly.", "Through its 6 Se, Ce shares edges with 6 Ce. That count leaves out Fr.", "The relaxed crystal is itself among the listed phases, one built by analogy with a form of RbCeSe₂.", "The magnetic order is undecided, since the lowest states are too close to rank with confidence.", "The gap depends on the order: in r²SCAN+rVV10 and on the same k-points, another state, with a net moment of 1.0 μB per formula unit, has a gap that is 0.07 eV narrower.", "Beside the open 4f shell of trivalent Ce, the gap in r²SCAN+rVV10 usually opens at the 4f levels, and one of this size was typically a third of HSE06's in our tests."]}, "run_times": {"relaxation_and_ground_state": ["The learned potential PET-MAD, first guess at the structure, which DFT may not use (4 atoms): 10 s on 4 vCPUs (AMD EPYC).", "r²SCAN+rVV10 single point, 6 runs: from 15 s (4 atoms, 200 k-points, spin-polarised, light settings) to 86 s (4 atoms, 392 k-points, spin-polarised) on 4 vCPUs, summing to 3.1 min.", "r²SCAN+rVV10 single point, 2 runs (8 atoms, 100 k-points, spin-polarised, light settings): 21 to 24 s each on 16 vCPUs (Intel Xeon).", "r²SCAN+rVV10 relaxation, 4 runs (spin-polarised): from 32 s (4 atoms, 338 k-points, 2 steps) to 1.7 min (8 atoms, 196 k-points, 3 steps) on 16 vCPUs (Intel Xeon), summing to 3.6 min.", "r²SCAN+rVV10 single point with band energies, 2 runs (8 atoms, 196 k-points, spin-polarised): 47 s (bands at 21 k-points) and 98 s (bands at 142 k-points) on 16 vCPUs (Intel Xeon).", "r²SCAN+rVV10 single point with band energies (8 atoms, 48 k-points, bands at 10 k-points, spin-polarised): 2.4 min on 4 vCPUs (Intel Xeon).", "r²SCAN+rVV10+SOC single point with band energies (8 atoms, 48 k-points, bands at 10 k-points): 3.7 min on 16 vCPUs (Intel Xeon).", "Together these used 3.2 vCPU-hours."]}}